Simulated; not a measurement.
{"material": "Pnma SrCaSi(100) on F-43m BP(110)", "family": "junctions of semiconductors and insulators", "design": {"substrate": "BP", "film": "SrCaSi", "fit": 1}, "method": "One abrupt interface between two stoichiometric slabs in vacuum, at 0 K, with the film strained to the substrate. Indices are on the axes of each space group's standard setting. Each crystal was relaxed beforehand in r²SCAN+rVV10 in VASP. The learned potential PET-MAD ranked its faces and endings, and with D3 chose the arrangement, and but for magnetic metals and some other magnets set the film's thinning and inner displacements and each slab's far face, which DFT holds as they are. r²SCAN+rVV10 in our DFT code (PAW, 480 eV, dipole correction) relaxed up to 6 Å on each side of the interface, and the same atoms of each slab alone, for up to three pairs of endings. The values are those of the pair with the highest work of separation less the cost of its two cuts, which is the potential's less what the bare slabs gain in DFT. Band edges are those of the unstrained bulk crystals in HSE06, plus any spin–orbit shift from r²SCAN in VASP, lined up by the atoms' potentials in each slab's middle, and followed to the interface along any field there.", "check_against_measurements": {"summary": "The valence offsets were compared with published measurements on 103 pairs, whatever face was measured, and the conduction offsets on 40, many of them derived from measured gaps. They were 0.91 and 0.93 eV off (root mean square). Half of the valence offsets were within 0.38 eV, but 19 missed by over 1 eV, and the worst by 3.9 eV. Sorted afterwards, those with a face that is said to be made neutral by a partly filled plane, or with a warning of a field, did no better than predicting no change, and those with a gap of over 6 eV were about 1.2 eV off. The work and the dipole are unchecked. About a fifth of the library was added after this comparison: most of its magnets, ordered alloys and semimetals, every crystal of over 24 atoms, and those with Pr, Nd or a noble gas.", "properties": {"valence offset": {"bar": "missed, with a mean error in a change of 0.92 eV, against a bar of 0.35 and 1.76 for predicting no change", "least_change_taken_as_resolved": "0.95 eV"}, "conduction offset": {"bar": "missed, with a mean error in a change of 0.70 eV, against a bar of 0.35 and 1.42 for predicting no change", "least_change_taken_as_resolved": "0.95 eV"}}}, "known_limit": "Our DFT code often warns that a k-mesh, which is shifted off Γ, lacks the crystal's symmetry. For 107 bulk crystals with that warning, the HSE06 gaps were within 0.1 eV of VASP's. Its effect on the slabs is untested.", "warnings": ["Nothing tests how far the two crystals would react in time, or whether this interface could be grown. Other faces, endings or oxygen contents can give very different values."], "caution": "Some of these results are doubtful; see the notes after them.", "substrate": {"formula": "BP", "space_group": "F-43m", "lattice_lengths_A": [4.527, 4.527, 4.527], "face": "(110)", "cells_in_the_ending": 1, "outer_planes_before_relaxing": "BP, BP at 1.6 Å", "on_the_relaxed_bare_face": "each element's outermost atom lies at a depth of 0.0 Å for P and 0.5 Å for B", "hse06_gap_eV": 1.95, "r2scan_rvv10_gap_without_spin_orbit_coupling_eV": 1.38, "spin_orbit_coupling_included": false, "bare_ionisation_energy_eV": 6.09, "bare_electron_affinity_eV": 4.14}, "film": {"formula": "SrCaSi", "space_group": "Pnma", "lattice_lengths_A": [8.066, 4.911, 9.105], "face": "(100)", "cells_in_the_ending": 1, "outer_planes_before_relaxing": "Sr, Ca at 1.0 Å, Si₂ at 1.8 Å, Ca at 2.7 Å", "on_the_relaxed_bare_face": "each element's outermost atom lies at a depth of 0.0 Å for Sr, 0.6 Å for Ca and 1.3 Å for Si", "note": "The lattice lengths are the unstrained crystal's, and the bare levels the strained film's.", "hse06_gap_eV": 0.84, "r2scan_rvv10_gap_without_spin_orbit_coupling_eV": 0.67, "spin_orbit_coupling_included": true, "bare_ionisation_energy_eV": 2.31, "bare_electron_affinity_eV": 1.47}, "fit": "2 cells of SrCaSi(100) on 6 of BP(110), with [001] along [001], in 86.9 Å² and 240 atoms; the film is strained by −0.6% and −2.2% in the plane and +1.0% along its normal", "values": {"valence_offset_eV": 1.14, "conduction_offset_eV": 0.04, "work_of_separation_J_per_m2": 0.99, "shortest_distance_across_A": 2.89, "interface_dipole_eV": -2.63, "alignment": "between types I and II, as the two conduction edges are nearly level"}, "standard_errors": {}, "definitions": {"valence_offset_eV": "The film's valence edge less the substrate's.", "conduction_offset_eV": "The film's conduction edge less the substrate's.", "work_of_separation_J_per_m2": "The energy to part the interface into two relaxed slabs, with the film still strained.", "shortest_distance_across_A": "The shortest distance between an atom of the substrate and one of the film.", "interface_dipole_eV": "How far joining raises the film's levels against the substrate's, from where a common vacuum level puts them."}, "search": ["the learned potential PET-MAD, with D3's dispersion, relaxed 32 placings, and has a work of separation of 1.20 J/m² for this one", "BP ends, before relaxing and in one cell of its face, in BP, BP at 1.6 Å", "SrCaSi ends, before relaxing and in one cell of its face, in Sr, Ca at 1.0 Å, Si₂ at 1.8 Å, Ca at 2.7 Å"], "other_endings": [], "bonding": "shortest distance across 2.89 Å (Ca–P, the film's atom first); contacts within 1.17 times their covalent radii and 0.7 Å of both atoms' shortest: Ca–P 3.5 per nm² at 2.89–3.06 Å, Sr–P 4.6 per nm² at 2.98–3.41 Å, Sr–B 1.2 per nm² at 3.10 Å", "structure": {"cell_A": [[0.0, 9.054, 0.0], [-9.603, 0.0, 0.0], [0.0, 0.0, 60.48]], "symbols": "B P B P B P B P B P B P B P B P B P B P B P B P B P B P B P B P B P B P B P B P B P B P B P B P B P B P B P B P B P B P B P B P B P B P B P B P B P B P B P B P B P B P B P B P B P B P B P B P B P B P B P B P B P B P B P B P B P B P B P B P B P B P B P B P B P B P B P B P B P B P B P B P B P B P B P B P B P B P B P B P B P B P B P B P Sr Ca Si Si Ca Sr Sr Ca Si Si Ca Sr Sr Ca Si Si Ca Sr Sr Ca Si Si Ca Sr Sr Ca Si Si Ca Sr Sr Ca Si Si Ca Sr Sr Ca Si Si Ca Sr Sr Ca Si Si Ca Sr Sr Ca Si Si Ca Sr Sr Ca Si Si Ca Sr Sr Ca Si Si Ca Sr Sr Ca Si Si Ca Sr", "substrate_atoms": 168, "positions_from_the_learned_potential_A": [[-4.8, 2.03, 7.27], [-6.4, 1.09, 6.8], [-6.4, 0.0, 8.52], [-4.8, 3.43, 8.54], [-4.8, 2.26, 10.15], [-6.4, 1.13, 10.14], [-6.4, 0.0, 11.75], [-4.8, 3.4, 11.75], [-4.8, 2.26, 13.35], [-6.4, 1.13, 13.35], [-6.4, 0.0, 14.95], [-4.8, 3.4, 14.95], [-4.8, 2.26, 16.55], [-6.4, 1.13, 16.55], [-6.4, 0.0, 18.15], [-4.8, 3.4, 18.15], [-4.8, 2.26, 19.75], [-6.4, 1.13, 19.75], [-6.4, 0.0, 21.35], [-4.8, 3.4, 21.35], [-4.8, 2.26, 22.95], [-6.4, 1.14, 22.95], [-6.4, 9.05, 24.54], [-4.8, 3.39, 24.55], [-4.81, 2.27, 26.16], [-6.4, 1.15, 26.17], [-6.39, 8.83, 27.48], [-4.81, 3.37, 27.89], [-4.8, 6.56, 7.27], [-6.4, 5.61, 6.8], [-6.4, 4.53, 8.52], [-4.8, 7.95, 8.54], [-4.8, 6.79, 10.15], [-6.4, 5.66, 10.14], [-6.4, 4.53, 11.75], [-4.8, 7.92, 11.75], [-4.8, 6.79, 13.35], [-6.4, 5.66, 13.35], [-6.4, 4.53, 14.95], [-4.8, 7.92, 14.95], [-4.8, 6.79, 16.55], [-6.4, 5.66, 16.55], [-6.4, 4.53, 18.15], [-4.8, 7.92, 18.15], [-4.8, 6.79, 19.75], [-6.4, 5.66, 19.75], [-6.4, 4.53, 21.35], [-4.8, 7.92, 21.35], [-4.8, 6.79, 22.95], [-6.4, 5.66, 22.95], [-6.4, 4.52, 24.53], [-4.8, 7.92, 24.55], [-4.8, 6.79, 26.15], [-6.39, 5.69, 26.15], [-6.4, 4.32, 27.45], [-4.79, 7.86, 27.9], [-1.6, 2.03, 7.27], [-3.2, 1.09, 6.8], [-3.2, 0.0, 8.52], [-1.6, 3.43, 8.54], [-1.6, 2.26, 10.15], [-3.2, 1.13, 10.14], [-3.2, 0.0, 11.75], [-1.6, 3.4, 11.75], [-1.6, 2.26, 13.35], [-3.2, 1.13, 13.35], [-3.2, 0.0, 14.95], [-1.6, 3.4, 14.95], [-1.6, 2.26, 16.55], [-3.2, 1.13, 16.55], [-3.2, 0.0, 18.15], [-1.6, 3.4, 18.15], [-1.6, 2.26, 19.75], [-3.2, 1.13, 19.75], [-3.2, 0.0, 21.35], [-1.6, 3.4, 21.35], [-1.6, 2.26, 22.95], [-3.2, 1.14, 22.94], [-3.2, 0.0, 24.53], [-1.6, 3.39, 24.55], [-1.6, 2.26, 26.16], [-3.2, 1.15, 26.15], [-3.2, 8.81, 27.42], [-1.59, 3.37, 27.89], [-1.6, 6.56, 7.27], [-3.2, 5.61, 6.8], [-3.2, 4.53, 8.52], [-1.6, 7.95, 8.54], [-1.6, 6.79, 10.15], [-3.2, 5.66, 10.14], [-3.2, 4.53, 11.75], [-1.6, 7.92, 11.75], [-1.6, 6.79, 13.35], [-3.2, 5.66, 13.35], [-3.2, 4.53, 14.95], [-1.6, 7.92, 14.95], [-1.6, 6.79, 16.55], [-3.2, 5.66, 16.55], [-3.2, 4.53, 18.15], [-1.6, 7.92, 18.15], [-1.6, 6.79, 19.75], [-3.2, 5.66, 19.75], [-3.2, 4.53, 21.35], [-1.6, 7.92, 21.35], [-1.6, 6.79, 22.95], [-3.2, 5.66, 22.94], [-3.2, 4.52, 24.53], [-1.6, 7.92, 24.55], [-1.61, 6.79, 26.15], [-3.2, 5.68, 26.15], [-3.2, 4.3, 27.45], [-1.62, 7.87, 27.9], [-8.0, 2.03, 7.27], [-9.6, 1.09, 6.8], [-9.6, 0.0, 8.52], [-8.0, 3.43, 8.54], [-8.0, 2.26, 10.15], [-9.6, 1.13, 10.14], [0.0, 0.0, 11.75], [-8.0, 3.4, 11.75], [-8.0, 2.26, 13.35], [0.0, 1.13, 13.35], [0.0, 0.0, 14.95], [-8.0, 3.4, 14.95], [-8.0, 2.26, 16.55], [0.0, 1.13, 16.55], [0.0, 0.0, 18.15], [-8.0, 3.4, 18.15], [-8.0, 2.26, 19.75], [0.0, 1.13, 19.75], [0.0, 0.0, 21.35], [-8.0, 3.4, 21.35], [-8.0, 2.26, 22.95], [-0.0, 1.13, 22.95], [-0.0, 9.05, 24.54], [-8.0, 3.39, 24.55], [-8.01, 2.25, 26.15], [-0.01, 1.14, 26.17], [-0.02, 8.83, 27.48], [-8.0, 3.4, 27.85], [-8.0, 6.56, 7.27], [-9.6, 5.61, 6.8], [-9.6, 4.53, 8.52], [-8.0, 7.95, 8.54], [-8.0, 6.79, 10.15], [-9.6, 5.66, 10.14], [0.0, 4.53, 11.75], [-8.0, 7.92, 11.75], [-8.0, 6.79, 13.35], [0.0, 5.66, 13.35], [0.0, 4.53, 14.95], [-8.0, 7.92, 14.95], [-8.0, 6.79, 16.55], [0.0, 5.66, 16.55], [0.0, 4.53, 18.15], [-8.0, 7.92, 18.15], [-8.0, 6.79, 19.75], [0.0, 5.66, 19.75], [0.0, 4.53, 21.35], [-8.0, 7.92, 21.35], [-8.0, 6.79, 22.95], [-0.0, 5.66, 22.95], [-0.0, 4.52, 24.53], [-8.0, 7.92, 24.55], [-8.0, 6.78, 26.15], [-0.01, 5.69, 26.15], [-0.01, 4.32, 27.45], [-8.0, 7.89, 27.88], [-5.58, 4.95, 53.68], [-5.58, 8.69, 53.07], [-7.98, 6.78, 52.42], [-5.58, 2.3, 51.83], [-7.98, 3.84, 51.25], [-7.98, 0.37, 50.3], [-5.58, 6.19, 49.91], [-5.58, 2.63, 48.83], [-7.98, 4.27, 48.19], [-5.58, 8.8, 47.9], [-7.98, 7.15, 47.21], [-7.98, 1.67, 46.19], [-5.58, 4.91, 45.83], [-5.58, 8.48, 44.81], [-7.98, 6.83, 44.12], [-5.58, 2.31, 43.83], [-7.98, 3.95, 43.14], [-7.98, 0.38, 42.11], [-5.58, 6.2, 41.76], [-5.58, 2.62, 40.74], [-7.98, 4.27, 40.05], [-5.58, 8.8, 39.75], [-7.98, 7.15, 39.07], [-7.98, 1.67, 38.04], [-5.58, 4.91, 37.69], [-5.58, 8.48, 36.66], [-7.98, 6.83, 35.98], [-5.58, 2.31, 35.68], [-7.98, 3.94, 35.02], [-7.98, 0.35, 33.9], [-5.55, 6.21, 33.5], [-5.56, 2.72, 32.56], [-7.98, 4.24, 32.08], [-5.58, 8.83, 31.69], [-7.97, 6.8, 30.59], [-7.98, 1.44, 30.1], [-0.78, 4.95, 53.68], [-0.78, 8.69, 53.07], [-3.18, 6.78, 52.42], [-0.78, 2.3, 51.83], [-3.18, 3.84, 51.25], [-3.18, 0.37, 50.3], [-0.77, 6.19, 49.91], [-0.78, 2.63, 48.83], [-3.18, 4.27, 48.19], [-0.78, 8.8, 47.9], [-3.18, 7.15, 47.21], [-3.18, 1.67, 46.19], [-0.78, 4.91, 45.83], [-0.78, 8.48, 44.81], [-3.18, 6.83, 44.12], [-0.78, 2.31, 43.83], [-3.18, 3.95, 43.14], [-3.18, 0.38, 42.11], [-0.78, 6.2, 41.76], [-0.78, 2.62, 40.74], [-3.18, 4.27, 40.05], [-0.78, 8.8, 39.75], [-3.18, 7.15, 39.07], [-3.18, 1.67, 38.04], [-0.78, 4.91, 37.69], [-0.78, 8.48, 36.66], [-3.18, 6.83, 35.98], [-0.78, 2.31, 35.68], [-3.18, 3.93, 35.02], [-3.18, 0.32, 33.85], [-0.8, 6.21, 33.49], [-0.79, 2.72, 32.56], [-3.18, 4.33, 32.08], [-0.78, 8.83, 31.68], [-3.18, 6.89, 30.36], [-3.18, 1.65, 29.96]], "relaxed_positions_A": [[-4.8, 2.03, 7.27], [-6.4, 1.09, 6.8], [-6.4, 0.0, 8.52], [-4.8, 3.43, 8.54], [-4.8, 2.26, 10.15], [-6.4, 1.13, 10.14], [-6.4, 0.0, 11.75], [-4.8, 3.4, 11.75], [-4.8, 2.26, 13.35], [-6.4, 1.13, 13.35], [-6.4, 0.0, 14.95], [-4.8, 3.4, 14.95], [-4.8, 2.26, 16.55], [-6.4, 1.13, 16.55], [-6.4, 0.0, 18.15], [-4.8, 3.4, 18.15], [-4.8, 2.26, 19.75], [-6.4, 1.13, 19.75], [-6.4, 0.0, 21.35], [-4.8, 3.4, 21.35], [-4.8, 2.27, 22.95], [-6.4, 1.13, 22.96], [-6.4, 9.05, 24.56], [-4.8, 3.38, 24.57], [-4.8, 2.24, 26.17], [-6.39, 1.11, 26.2], [-6.38, 8.84, 27.57], [-4.81, 3.35, 27.89], [-4.8, 6.56, 7.27], [-6.4, 5.61, 6.8], [-6.4, 4.53, 8.52], [-4.8, 7.95, 8.54], [-4.8, 6.79, 10.15], [-6.4, 5.66, 10.14], [-6.4, 4.53, 11.75], [-4.8, 7.92, 11.75], [-4.8, 6.79, 13.35], [-6.4, 5.66, 13.35], [-6.4, 4.53, 14.95], [-4.8, 7.92, 14.95], [-4.8, 6.79, 16.55], [-6.4, 5.66, 16.55], [-6.4, 4.53, 18.15], [-4.8, 7.92, 18.15], [-4.8, 6.79, 19.75], [-6.4, 5.66, 19.75], [-6.4, 4.53, 21.35], [-4.8, 7.92, 21.35], [-4.8, 6.79, 22.96], [-6.4, 5.66, 22.96], [-6.4, 4.52, 24.55], [-4.8, 7.92, 24.57], [-4.79, 6.79, 26.16], [-6.39, 5.69, 26.16], [-6.39, 4.3, 27.45], [-4.79, 7.84, 27.91], [-1.6, 2.03, 7.27], [-3.2, 1.09, 6.8], [-3.2, 0.0, 8.52], [-1.6, 3.43, 8.54], [-1.6, 2.26, 10.15], [-3.2, 1.13, 10.14], [-3.2, 0.0, 11.75], [-1.6, 3.4, 11.75], [-1.6, 2.26, 13.35], [-3.2, 1.13, 13.35], [-3.2, 0.0, 14.95], [-1.6, 3.4, 14.95], [-1.6, 2.26, 16.55], [-3.2, 1.13, 16.55], [-3.2, 0.0, 18.15], [-1.6, 3.4, 18.15], [-1.6, 2.26, 19.75], [-3.2, 1.13, 19.75], [-3.2, 0.0, 21.35], [-1.6, 3.4, 21.35], [-1.6, 2.27, 22.95], [-3.2, 1.14, 22.95], [-3.2, 0.0, 24.54], [-1.6, 3.38, 24.57], [-1.6, 2.24, 26.17], [-3.2, 1.12, 26.17], [-3.2, 8.78, 27.47], [-1.59, 3.35, 27.89], [-1.6, 6.56, 7.27], [-3.2, 5.61, 6.8], [-3.2, 4.53, 8.52], [-1.6, 7.95, 8.54], [-1.6, 6.79, 10.15], [-3.2, 5.66, 10.14], [-3.2, 4.53, 11.75], [-1.6, 7.92, 11.75], [-1.6, 6.79, 13.35], [-3.2, 5.66, 13.35], [-3.2, 4.53, 14.95], [-1.6, 7.92, 14.95], [-1.6, 6.79, 16.55], [-3.2, 5.66, 16.55], [-3.2, 4.53, 18.15], [-1.6, 7.92, 18.15], [-1.6, 6.79, 19.75], [-3.2, 5.66, 19.75], [-3.2, 4.53, 21.35], [-1.6, 7.92, 21.35], [-1.6, 6.79, 22.96], [-3.2, 5.66, 22.95], [-3.2, 4.51, 24.55], [-1.6, 7.92, 24.57], [-1.61, 6.79, 26.16], [-3.2, 5.67, 26.16], [-3.2, 4.29, 27.46], [-1.61, 7.84, 27.91], [-8.0, 2.03, 7.27], [-9.6, 1.09, 6.8], [-9.6, 0.0, 8.52], [-8.0, 3.43, 8.54], [-8.0, 2.26, 10.15], [-9.6, 1.13, 10.14], [0.0, 0.0, 11.75], [-8.0, 3.4, 11.75], [-8.0, 2.26, 13.35], [0.0, 1.13, 13.35], [0.0, 0.0, 14.95], [-8.0, 3.4, 14.95], [-8.0, 2.26, 16.55], [0.0, 1.13, 16.55], [0.0, 0.0, 18.15], [-8.0, 3.4, 18.15], [-8.0, 2.26, 19.75], [0.0, 1.13, 19.75], [0.0, 0.0, 21.35], [-8.0, 3.4, 21.35], [-8.0, 2.26, 22.95], [0.0, 1.13, 22.96], [-0.0, 9.05, 24.56], [-8.0, 3.38, 24.57], [-8.0, 2.23, 26.16], [-0.01, 1.11, 26.2], [-0.02, 8.84, 27.58], [-8.0, 3.38, 27.82], [-8.0, 6.56, 7.27], [-9.6, 5.61, 6.8], [-9.6, 4.53, 8.52], [-8.0, 7.95, 8.54], [-8.0, 6.79, 10.15], [-9.6, 5.66, 10.14], [0.0, 4.53, 11.75], [-8.0, 7.92, 11.75], [-8.0, 6.79, 13.35], [0.0, 5.66, 13.35], [0.0, 4.53, 14.95], [-8.0, 7.92, 14.95], [-8.0, 6.79, 16.55], [0.0, 5.66, 16.55], [0.0, 4.53, 18.15], [-8.0, 7.92, 18.15], [-8.0, 6.79, 19.75], [0.0, 5.66, 19.75], [0.0, 4.53, 21.35], [-8.0, 7.92, 21.35], [-8.0, 6.79, 22.96], [0.0, 5.66, 22.96], [0.0, 4.52, 24.55], [-8.0, 7.92, 24.57], [-8.0, 6.79, 26.17], [-0.01, 5.69, 26.16], [-0.01, 4.3, 27.45], [-8.0, 7.87, 27.89], [-5.58, 4.9, 53.61], [-5.59, 8.64, 53.0], [-7.98, 6.74, 52.35], [-5.58, 2.26, 51.76], [-7.98, 3.8, 51.18], [-7.98, 0.33, 50.23], [-5.58, 6.14, 49.84], [-5.58, 2.59, 48.76], [-7.98, 4.23, 48.12], [-5.58, 8.76, 47.83], [-7.98, 7.11, 47.14], [-7.98, 1.63, 46.12], [-5.58, 4.87, 45.76], [-5.58, 8.44, 44.74], [-7.98, 6.79, 44.05], [-5.58, 2.26, 43.76], [-7.98, 3.91, 43.07], [-7.98, 0.34, 42.04], [-5.58, 6.16, 41.69], [-5.58, 2.58, 40.67], [-7.98, 4.23, 39.98], [-5.58, 8.76, 39.68], [-7.98, 7.11, 39.0], [-7.98, 1.63, 37.97], [-5.58, 4.87, 37.62], [-5.58, 8.44, 36.59], [-7.98, 6.79, 35.91], [-5.58, 2.26, 35.61], [-7.98, 3.94, 34.97], [-7.98, 0.34, 33.87], [-5.56, 6.2, 33.43], [-5.57, 2.69, 32.51], [-7.98, 4.25, 32.01], [-5.58, 8.84, 31.56], [-7.97, 6.85, 30.6], [-7.98, 1.43, 30.08], [-0.78, 4.9, 53.61], [-0.79, 8.64, 53.0], [-3.18, 6.74, 52.35], [-0.78, 2.26, 51.76], [-3.18, 3.8, 51.18], [-3.18, 0.33, 50.23], [-0.78, 6.14, 49.84], [-0.78, 2.59, 48.76], [-3.18, 4.23, 48.12], [-0.78, 8.76, 47.83], [-3.18, 7.11, 47.14], [-3.18, 1.63, 46.12], [-0.78, 4.87, 45.76], [-0.78, 8.44, 44.74], [-3.18, 6.79, 44.05], [-0.78, 2.26, 43.76], [-3.18, 3.91, 43.07], [-3.18, 0.34, 42.04], [-0.78, 6.16, 41.69], [-0.78, 2.58, 40.67], [-3.18, 4.23, 39.98], [-0.78, 8.76, 39.68], [-3.18, 7.11, 39.0], [-3.18, 1.63, 37.97], [-0.78, 4.87, 37.62], [-0.78, 8.44, 36.59], [-3.18, 6.79, 35.91], [-0.78, 2.26, 35.61], [-3.18, 3.93, 34.96], [-3.18, 0.32, 33.84], [-0.8, 6.2, 33.43], [-0.79, 2.69, 32.51], [-3.18, 4.32, 31.99], [-0.78, 8.84, 31.55], [-3.19, 6.91, 30.35], [-3.19, 1.6, 29.95]], "largest_force_eV_per_A": 0.073}, "notes_on_the_results": {"warnings": ["The joined cell has next to no gap in r²SCAN, so the offsets depend on how the states there are filled."]}, "run_times": ["structure search with the learned potential PET-MAD and D3 (240 atoms): 861 s on 16 vCPUs (AMD EPYC).", "r²SCAN+rVV10 potentials and edges of a bulk crystal in our DFT code, 2 runs (2 to 12 atoms): 6 s each on 16 vCPUs (AMD EPYC, Intel Xeon).", "HSE06 band edges of a bulk crystal in our DFT code, 2 runs (2 to 12 atoms): 7 to 9 s each on 16 vCPUs (AMD EPYC, Intel Xeon).", "r²SCAN+rVV10 relaxation of a slab in our DFT code, 3 runs (72 to 240 atoms): 99 to 418 s each on 16 vCPUs (Intel Xeon).", "r²SCAN+rVV10 single point of a slab in our DFT code, 3 runs (72 to 240 atoms): 64 to 292 s each on 16 vCPUs (Intel Xeon)."]}